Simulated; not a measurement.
{"series": "added X (2.4 per nm², or 1/4 for each (1×1) cell of the unreconstructed face), on bare ZrN(100)", "what_changes": "the halogen X", "about": "These values are gathered from the members' own records, and the series may have further members that aren't given here. A pair of members is compared in the methods that have both. The methods disagree on it if two put it in opposite orders, each by more than any stated margin, and it's otherwise too close to tell if one is within that margin. Signs are counted likewise. A percentage is null where the mean size is within the margin. Agreement between methods doesn't show that they're right.", "quantities": [{"quantity": "the mean energy of 1/2 X₂(g) → X(surface), in eV", "methods_and_checks": ["r²SCAN+rVV10, on the lowest structures that a search on learned potentials and DFT's relaxations found. A mean or a change counts from the starting surface. RPBE and rev-vdW-DF2 are single points on the r²SCAN+rVV10 structures and lattice, and of those only rev-vdW-DF2 has dispersion. The cell keeps the untreated lattice, so a modified layer can be strained. Energies have no zero-point, thermal or spin–orbit terms, and none is a barrier. These values haven't been checked against measurements."], "members": [{"member": "F", "note": "The added atoms lie on the surface, and break none of its back bonds.", "r²SCAN+rVV10": -5.24, "RPBE": -4.71, "rev-vdW-DF2": -4.89}, {"member": "Cl", "note": "The added atoms lie on the surface, and break none of its back bonds.", "r²SCAN+rVV10": -3.44, "RPBE": -2.83, "rev-vdW-DF2": -3.06}, {"member": "Br", "note": "The added atoms lie on the surface, and break none of its back bonds.", "r²SCAN+rVV10": -3.11, "RPBE": -2.46, "rev-vdW-DF2": -2.73}, {"member": "I", "note": "The added atoms lie on the surface, and break none of its back bonds.", "r²SCAN+rVV10": -2.7, "RPBE": -1.95, "rev-vdW-DF2": -2.35}], "agreement": {"margin": 0.03, "all methods": {"on_each_member's_sign": {"agree": 4, "disagree": 0}, "on_each_pair's_order": {"agree": 6, "disagree": 0}}, "RPBE against r²SCAN+rVV10": {"on_each_member's_sign": {"agree": 4, "disagree": 0}, "on_each_pair's_order": {"agree": 6, "disagree": 0}, "mean_difference": 0.635, "mean_absolute_difference_as_percent_of_the_mean_size": 17.5, "mean_absolute_difference_in_changes_between_members_as_percent_of_their_mean_size": 8.8}, "rev-vdW-DF2 against r²SCAN+rVV10": {"on_each_member's_sign": {"agree": 4, "disagree": 0}, "on_each_pair's_order": {"agree": 6, "disagree": 0}, "mean_difference": 0.365, "mean_absolute_difference_as_percent_of_the_mean_size": 10.1, "mean_absolute_difference_in_changes_between_members_as_percent_of_their_mean_size": 1.5}}}, {"quantity": "the change of the work function, in eV", "methods_and_checks": ["r²SCAN+rVV10, on the lowest structures that a search on learned potentials and DFT's relaxations found. A mean or a change counts from the starting surface. RPBE and rev-vdW-DF2 are single points on the r²SCAN+rVV10 structures and lattice, and of those only rev-vdW-DF2 has dispersion. The cell keeps the untreated lattice, so a modified layer can be strained. Energies have no zero-point, thermal or spin–orbit terms, and none is a barrier. These values haven't been checked against measurements."], "members": [{"member": "F", "r²SCAN+rVV10": 1.49, "RPBE": 1.53, "rev-vdW-DF2": 1.39}, {"member": "Cl", "r²SCAN+rVV10": 2.19, "RPBE": 2.26, "rev-vdW-DF2": 2.03}, {"member": "Br", "r²SCAN+rVV10": 2.34, "RPBE": 2.39, "rev-vdW-DF2": 2.14}, {"member": "I", "r²SCAN+rVV10": 2.19, "RPBE": 2.23, "rev-vdW-DF2": 1.97}], "agreement": {"margin": 0.03, "all methods": {"on_each_member's_sign": {"agree": 4, "disagree": 0}, "on_each_pair's_order": {"agree": 5, "disagree": 0, "too_close_to_tell": 1}}, "RPBE against r²SCAN+rVV10": {"on_each_member's_sign": {"agree": 4, "disagree": 0}, "on_each_pair's_order": {"agree": 5, "disagree": 0, "too_close_to_tell": 1}, "mean_difference": 0.05, "mean_absolute_difference_as_percent_of_the_mean_size": 2.4, "mean_absolute_difference_in_changes_between_members_as_percent_of_their_mean_size": 3.9}, "rev-vdW-DF2 against r²SCAN+rVV10": {"on_each_member's_sign": {"agree": 4, "disagree": 0}, "on_each_pair's_order": {"agree": 5, "disagree": 0, "too_close_to_tell": 1}, "mean_difference": -0.17, "mean_absolute_difference_as_percent_of_the_mean_size": 8.3, "mean_absolute_difference_in_changes_between_members_as_percent_of_their_mean_size": 15.7}}}, {"quantity": "the energy to take off ZrX(g), in eV", "methods_and_checks": ["r²SCAN+rVV10. Each value is one local removal from the lowest structure that a search found, with ligands from within 5 Å. What stays behind was only relaxed, so a value is an upper bound, and can jump by several eV between members with the atom that was within reach and how well its hole heals. All the methods share those structures, so their agreement doesn't make such a jump a trend in etching. None has been checked against a measurement. RPBE and rev-vdW-DF2 are single points on the r²SCAN+rVV10 structures and lattice, and of those only rev-vdW-DF2 has dispersion. The cell keeps the untreated lattice, so a modified layer can be strained. Energies have no zero-point, thermal or spin–orbit terms, and none is a barrier."], "members": [{"member": "F", "note": "Bonds cut: 5 Zr–N. It had 1 of its 1 ligand already.", "r²SCAN+rVV10": 8.36, "RPBE": 7.32, "rev-vdW-DF2": 8.54}, {"member": "Cl", "note": "Bonds cut: 5 Zr–N. It had 1 of its 1 ligand already.", "r²SCAN+rVV10": 8.48, "RPBE": 7.42, "rev-vdW-DF2": 8.8}, {"member": "Br", "note": "Bonds cut: 5 Zr–N. It had 1 of its 1 ligand already.", "r²SCAN+rVV10": 8.54, "RPBE": 7.44, "rev-vdW-DF2": 8.87}], "agreement": {"margin": 0.03, "all methods": {"on_each_member's_sign": {"agree": 3, "disagree": 0}, "on_each_pair's_order": {"agree": 2, "disagree": 0, "too_close_to_tell": 1}}, "RPBE against r²SCAN+rVV10": {"on_each_member's_sign": {"agree": 3, "disagree": 0}, "on_each_pair's_order": {"agree": 2, "disagree": 0, "too_close_to_tell": 1}, "mean_difference": -1.07, "mean_absolute_difference_as_percent_of_the_mean_size": 12.6, "mean_absolute_difference_in_changes_between_members_as_percent_of_their_mean_size": 33.3}, "rev-vdW-DF2 against r²SCAN+rVV10": {"on_each_member's_sign": {"agree": 3, "disagree": 0}, "on_each_pair's_order": {"agree": 3, "disagree": 0}, "mean_difference": 0.277, "mean_absolute_difference_as_percent_of_the_mean_size": 3.3, "mean_absolute_difference_in_changes_between_members_as_percent_of_their_mean_size": 83.3}}}]}